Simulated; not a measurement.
{"property": "local vibrational modes of a defect", "host": "bixbyite In₂O₃", "formula": "In2O3", "defect": "Mo on a site of In paired with Si on a site of In", "symbol": "Mo_In–Si_In", "charge": "+2", "space_group_of_the_host": "Ia-3", "series": ["Local modes of Si on a site of In paired with another defect, in bixbyite In₂O₃", "Local modes of Mo_In–Si_In in bixbyite In₂O₃, by charge", "Local modes of Mo_In–Si_In(+2) across hosts"], "method": "Every value is calculated by DFT, and not measured, in the plane-wave PAW program VASP 6.6.1, and is in the meta-GGA r²SCAN unless it's under another method's name. The cell has 80 sites, on the lattice of r²SCAN in our DFT code, with one mean-value k-point, a cutoff of 500 eV and the PAW files In_d, Mo_sv_GW, O_GW_new and Si. Its charge has a uniform background, and its forces no correction for that. Each run began with a rough one in PBEsol, from neutral atoms, whose mismatch in charge can set off a BRMIX warning there. The form and spin that it starts from were the lowest at this charge in HSE06, in a search of many sites, shapes and spins in our DFT code, on an earlier build, in which this charge is stable for some Fermi levels. That leaves out states whose carrier spreads into the host's bands. Such a search misses a lower form in about 4% of cases. r²SCAN relaxed that start, and moved the light atom (Si#1) by ±0.02 Å along three axes. The other force constants began as the perfect supercell's in r²SCAN, with guessed springs for new bonds. Those that a local mode needs were then calculated, by further moves along it, until at least 95% of it lay along calculated moves. That analysis is by our own code. To compare methods, the screened hybrid HSE06 and the GGAs PBEsol and RPBE were each set to relax the defect in that cell, and to move it there along the highest of those modes, up to three (only the highest of a degenerate set), allowing for a small change in their shape. All keep that one lattice. Each method's own would change its values. There is no dispersion term, spin–orbit coupling, temperature or zero-point expansion of the lattice.", "lab_check": "For modes of heavier atoms, r²SCAN passed a check against 45 measured lines in semiconductors, with none in an oxide. It found no mode for one. Its harmonic values of the rest were 2.0% off on average and 9% at worst, and its changes between defects in one host were 8% off, with the right sign in 269 of the 270 that were over 3%. HSE06 was about 2% off, and PBEsol and RPBE 3 to 4% too low. Over both H and heavier atoms, 45 isotope shifts were 4.6% off. Most of the measured lines were read in abstracts, reviews and tables, and no mode in a gap of the host's bands was among them.", "known_error": "In 95 defects in oxides, nitrides and other crystals with wide gaps, a cell of about twice this size changed local modes by 0.5% on average and 2.6% at most, but for one that relaxed otherwise. A 2×2×2 k-mesh changed those of about 120 defects by 0.2% on average and 3% at most. Harder PAW files at 950 eV changed 115 defects' modes by 0.5% on average and 7% at most. Moving every atom changed three defects' by at most 0.2%. A mode near a band's edge can count as local in one cell and not in another, and one can be missed if it's weakly localised, above all in a gap, or if it lies mostly on a displaced neighbour. Under 1,000 cm⁻¹ HSE06's values, which come from its forces, are now and then rough. ", "definitions": "A local mode here lies outside the perfect crystal's phonon bands (over 1% above their top, or in a gap and 2.5% clear of them), and has at least 30% of its kinetic energy on the light atoms and their neighbours. The defect's other atoms may have modes of their own, which are given apart, and only where they were calculated and lie over 2% above the bands. The point group is that of the atoms within about 3 Å of the defect, to 0.05 Å. Modes that it makes degenerate are given as one, at their mean, since the cell's shape and its k-points can split them, and can lower the point group too. Wavenumbers are harmonic unless they're called anharmonic, and are for each element's commonest isotope. Whether a mode shows in infrared absorption or Raman scattering isn't calculated. A light atom's force constants and own wavenumbers are with every other atom held, along its three principal axes, and aren't lines of a spectrum. Its quartiles are those of the wavenumbers among which its kinetic energy along that axis is shared once all atoms move. Inside the host's bands these are rough, since they rest mostly on the perfect crystal's force constants, and are no sharp lines. A small v is a vacancy.", "notes": ["The perfect host's force constants were calculated with the PAW file In_d_GW in place of In_d.", "In the search this charge was not stable in r²SCAN, so it may not occur in equilibrium.", "PBEsol has no values, as by our test it relaxed to another structure, or put the unpaired electrons elsewhere.", "RPBE has no values, as by our test it relaxed to another structure, or put the unpaired electrons elsewhere."], "structure_in_r²SCAN": {"shape": "One Mo lies on a 6-fold site of In, with 6 O at 1.92 to 2.28 Å. One Si lies 0.31 Å from a 6-fold site of In, with 4 O at 1.68 to 1.70 Å. Those two atoms are 3.39 Å apart.", "point_group": "C1", "atoms_Å": {"Si#1": "0.000 0.000 0.000", "O#2": "-0.864 0.942 -1.088", "O#3": "1.051 1.069 0.791", "O#4": "-0.982 -1.117 0.817", "O#5": "0.916 -1.008 -1.022", "Mo#6": "2.246 -2.534 0.020"}, "largest_force_left_eV/Å": 0.005}, "electrons_in_r²SCAN": {"net_spin_μB": 2, "moments_in_the_atoms'_spheres_μB": {"Mo#6": 1.41}, "least_gap_within_one_spin_at_the_k_point_eV": 0.35, "energies_of_other_net_spins_above_it_unrelaxed_eV": {"0 μB, with every electron paired (opposed spins weren't tried, and may lie lower)": 0.91, "4 μB": 2.42}}, "top_of_the_host's_phonon_bands_in_r²SCAN": "628 cm⁻¹, from the force constants of a perfect cell of 160 sites. Those lack the long-range field of the longest longitudinal optical waves, which may lie higher, or in a gap. Without that field a gap among the optical bands can also close, and a mode in it then isn't listed.", "local_modes": [{"r²SCAN_wavenumber_cm⁻¹": 788, "degeneracy": 1, "lies": "26% above the host's phonon bands", "motion": "It mainly stretches O#2–Si#1.", "shares_of_its_kinetic_energy": {"O#2": 0.6, "Si#1": 0.32}, "moves_for_a_longest_of_1": {"Si#1": "0.19 -0.35 0.39", "O#2": "-0.53 0.54 -0.65", "O#3": "0.06 0.08 0.03", "O#4": "0.03 0.08 -0.07", "O#5": "0.07 -0.07 -0.08"}, "changes_of_bonds_with_those_moves": {"Si#1–O#2": 1.55, "Si#1–O#4": -0.42}, "direction_of_Si#1's_move": "16° from a ⟨111⟩ direction", "isotopes_in_r²SCAN": [{"change": "³⁰Si in place of ²⁸Si at Si#1", "wavenumber_cm⁻¹": 780, "shift_cm⁻¹": -8.1}, {"change": "¹⁸O in place of ¹⁶O at O#2", "wavenumber_cm⁻¹": 764, "shift_cm⁻¹": -24.3}], "by_method_cm⁻¹": {"r²SCAN": 788, "HSE06": 792}, "methods'_range_as_%_of_their_mean": 0.5}, {"r²SCAN_wavenumber_cm⁻¹": 753, "degeneracy": 1, "lies": "20% above the host's phonon bands", "shares_of_its_kinetic_energy": {"Si#1": 0.36, "O#5": 0.29, "O#4": 0.15, "O#3": 0.09}, "moves_for_a_longest_of_1": {"Si#1": "0.29 0.75 0.28", "O#2": "-0.14 0.06 -0.12", "O#3": "-0.36 -0.34 -0.23", "O#4": "-0.45 -0.47 0.33", "O#5": "0.52 -0.60 -0.61"}, "changes_of_bonds_with_those_moves": {"Si#1–O#3": -1.33, "Si#1–O#4": 1.25, "Si#1–O#5": 1.46}, "direction_of_Si#1's_move": "27° from a ⟨111⟩ direction", "isotopes_in_r²SCAN": [{"change": "³⁰Si in place of ²⁸Si at Si#1", "wavenumber_cm⁻¹": 745, "shift_cm⁻¹": -8.5}], "by_method_cm⁻¹": {"r²SCAN": 753, "HSE06": 767}, "methods'_range_as_%_of_their_mean": 1.8}, {"r²SCAN_wavenumber_cm⁻¹": 735, "degeneracy": 1, "lies": "17% above the host's phonon bands", "shares_of_its_kinetic_energy": {"O#5": 0.39, "Si#1": 0.32, "O#3": 0.2}, "moves_for_a_longest_of_1": {"Si#1": "-0.68 -0.06 0.08", "O#2": "0.07 0.00 0.06", "O#3": "0.49 0.41 0.33", "O#4": "0.16 0.14 -0.05", "O#5": "0.59 -0.55 -0.59"}, "changes_of_bonds_with_those_moves": {"Si#1–O#2": -0.33, "Si#1–O#3": 1.13, "Si#1–O#4": -0.68, "Si#1–O#5": 1.37}, "direction_of_Si#1's_move": "9° from a ⟨100⟩ direction", "isotopes_in_r²SCAN": [{"change": "³⁰Si in place of ²⁸Si at Si#1", "wavenumber_cm⁻¹": 727, "shift_cm⁻¹": -8.2}], "by_method_cm⁻¹": {"r²SCAN": 735, "HSE06": 746}, "methods'_range_as_%_of_their_mean": 1.5}, {"r²SCAN_wavenumber_cm⁻¹": 694, "degeneracy": 1, "lies": "11% above the host's phonon bands", "shares_of_its_kinetic_energy": {"O#4": 0.32, "O#3": 0.25, "Si#1": 0.2, "O#2": 0.06}, "moves_for_a_longest_of_1": {"Si#1": "0.16 -0.04 -0.58", "O#2": "-0.29 0.23 -0.25", "O#3": "0.57 0.43 0.53", "O#4": "-0.56 -0.58 0.59", "O#5": "0.03 -0.03 0.10"}, "changes_of_bonds_with_those_moves": {"Si#1–O#2": 0.17, "Si#1–O#3": 1.06, "Si#1–O#4": 1.34, "Si#1–O#5": -0.48}, "direction_of_Si#1's_move": "16° from a ⟨100⟩ direction", "isotopes_in_r²SCAN": [{"change": "³⁰Si in place of ²⁸Si at Si#1", "wavenumber_cm⁻¹": 689, "shift_cm⁻¹": -4.9}]}], "modes_above_the_bands_on_the_defect's_other_atoms": [{"r²SCAN_wavenumber_cm⁻¹": 666, "atom_with_the_largest_share": "O (66%), 2.6 Å from the nearest light atom, with In at 2.06 Å, In at 2.09 Å and In at 2.10 Å"}, {"r²SCAN_wavenumber_cm⁻¹": 651, "atom_with_the_largest_share": "O (64%), 2.7 Å from the nearest light atom, with Mo at 1.92 Å, In at 2.14 Å, In at 2.18 Å and O at 2.56 Å"}], "light_atoms_in_r²SCAN": [{"atom": "Si#1", "neighbours_Å": {"O#2": 1.679, "O#3": 1.695, "O#4": 1.697, "O#5": 1.703}, "principal_axes": [{"axis": "-0.39 -0.89 0.24", "force_constant_eV/Å²": 35.0, "own_wavenumber_cm⁻¹": 583, "quartiles_cm⁻¹": [260, 550, 750]}, {"axis": "0.64 -0.07 0.77", "force_constant_eV/Å²": 32.5, "own_wavenumber_cm⁻¹": 562, "quartiles_cm⁻¹": [260, 500, 750]}, {"axis": "-0.66 0.46 0.60", "force_constant_eV/Å²": 26.6, "own_wavenumber_cm⁻¹": 508, "quartiles_cm⁻¹": [220, 480, 690]}]}], "bonds_by_method_Å": {"mean from Si#1 to O#2, O#3, O#4 and O#5": {"r²SCAN": 1.693, "HSE06": 1.691}}, "host_crystal": {"primitive_cell_Å": ["5.0785 5.0785 5.0785", "5.0785 -5.0785 -5.0785", "-5.0785 5.0785 -5.0785"], "supercell_matrices": {"80 sites": [[1, 0, 1], [0, 1, 1], [-1, -1, 0]]}}, "run_times": ["r²SCAN relaxation, force constants and local modes, in VASP, in the small cell (80 atoms): 13,955 s on 16 vCPUs (AMD EPYC).", "HSE06 relaxation and displacements, in VASP, in the small cell (80 atoms): 18,909 s on 32 vCPUs (Intel Xeon).", "PBEsol relaxation and displacements, in VASP, in the small cell (80 atoms): 3,088 s on 16 vCPUs (AMD EPYC).", "RPBE relaxation and displacements, in VASP, in the small cell (80 atoms): 2,695 s on 16 vCPUs (AMD EPYC).", "r²SCAN single point at another spin, in VASP, in the small cell, 2 runs (80 atoms): 211 to 315 s each on 16 vCPUs (AMD EPYC, Intel Xeon)."]}